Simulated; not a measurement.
{"property": "how strain changes a point defect's energies", "host": "zinc-blende ZnS", "formula": "ZnS", "defect": "Cl on a site of S paired with an interstitial H", "symbol": "Cl_S–H_i", "method": "Plane-wave PAW DFT, in a supercell of 256 sites with one k-point away from Γ, Gaussian smearing of 0.01 eV and no symmetry, at 0 K and without vibrations, dispersion or spin–orbit coupling. Each charge starts from its own lowest site, structure and spin, which a search of many sites, rebonded shapes and random moves had found in r²SCAN and HSE06, without strain and with an older build. HSE06 relaxed the atoms to 0.005 eV/Å without strain, and to 0.01 at each strain of the series. DD-r²SCAN and r²SCAN each moved the atoms again, without strain. Each method has its own lattice and elastic constants, and its cutoff's middle is 510 eV in HSE06, 570 eV in DD-r²SCAN and 570 eV in r²SCAN. DD-r²SCAN is a dielectric-dependent global hybrid on r²SCAN, whose 18.4% of exact exchange is the inverse of r²SCAN's optical permittivity. G₀W₀ gives only the slope of the host's gap, on r²SCAN's orbitals and lattice and among 6×6×6 k-points. Each relaxed cell was searched for lower electronic states. A strained one starts from the unstrained structure and magnetic order, so another form may come lower under strain. Dipoles come from the stress less the perfect supercell's, averaged over the defect's own symmetry.", "known_error": "Against measurements, and as a share of their mean size, HSE06 missed the volumes of 12 dopants in Si, Ge, GaAs and diamond by 20% on average, the pressure shifts of 16 levels in Si, Ge, GaAs and InP by 19%, and the traceless dipoles of 6 defects in Si and diamond by 26%, with every clear sign right. Most of those levels' shifts are largely the band's own. No other host was checked, and so no oxide or nitride.", "definitions": "Strain and stress are positive in tension. The conventional cell's a lies along x and its b in the plane of x and y, and tensors are listed as xx, yy, zz, yz, xz and xy. The elastic dipole is minus the formation energy's slope in the strain, with the atoms' chemical potentials fixed. The relaxation volume is that energy's slope in the pressure, where 1 Å³ is 6.24 meV/GPa. It's the crystal's change of volume at a fixed number of sites. An atom's listed neighbours are only its nearest, and may leave out bonds that are over about a tenth longer. Under biaxial strain the crystal is a film on the named plane with a free face, and under uniaxial stress a bar along the named direction with free sides, both by linear elasticity. Slopes are for the printed orientation under each equivalent plane or direction. The series takes at each sign the one that lowers the energy most, as if the defect could turn.", "notes": ["By the search it can also take the charge +2, at which it wasn't strained."], "host_crystal": {"space_group": "F-43m", "a_b_c_Å": {"HSE06": [5.425, 5.425, 5.425], "DD-r²SCAN": [5.393, 5.393, 5.393], "r²SCAN": [5.39, 5.39, 5.39]}, "volume_per_atom_Å3": {"HSE06": 19.96, "DD-r²SCAN": 19.61, "r²SCAN": 19.58}, "bulk_modulus_GPa": {"HSE06": 75, "DD-r²SCAN": 80, "r²SCAN": 79}, "elastic_constants_in_HSE06_GPa": {"C11": 103, "C12": 61, "C44": 48}, "band_gap_eV": {"HSE06": 3.28, "DD-r²SCAN": 3.93, "r²SCAN": 2.71}, "gap_under_pressure_meV_per_GPa": {"HSE06": 63.2, "DD-r²SCAN": 61.7, "r²SCAN": 58.5, "G₀W₀": 63.8}}, "states": [{"charge": 0, "net_spin_μB": 0, "structure_in_HSE06": {"point_group_within_0.04_Å": "mm2", "in_words": "One Cl has 2 Zn at 2.36 Å, 1 H at 2.59 Å and 2 Zn at 2.83 Å, and lies 0.63 Å from a site of S, which in the perfect crystal has 4 neighbours at a mean 2.35 Å. One H lies between the sites, with 2 Zn at 1.71 Å. The host's other largest moves are Zn by 0.37 Å, Zn by 0.36 Å, Zn by 0.35 Å and Zn by 0.35 Å.", "nearest_atoms_Å": ["Cl 0.00 1.30 0.00", "H 0.00 -1.30 0.00", "Zn 1.19 -0.98 1.19", "Zn -1.19 -0.98 -1.19", "Zn 1.52 2.29 -1.52", "Zn -1.52 2.29 1.52"]}, "Bader_charges_and_volumes_in_HSE06": "Cl -0.68 e and 26.1 Å³; H -0.46 e and 7.5 Å³; the perfect host's S -0.98 e and 26.7 Å³; the perfect host's Zn +0.98 e and 13.2 Å³", "elastic_dipole_eV": {"HSE06": [3.2, 6.4, 3.2, 0.0, -3.2, 0.0], "DD-r²SCAN": [3.2, 6.5, 3.2, 0.0, -3.3, 0.0], "r²SCAN": [3.2, 6.5, 3.2, 0.0, -3.3, 0.0]}, "relaxation_volume_Å3": {"HSE06": 9.1, "DD-r²SCAN": 8.6, "r²SCAN": 8.7}, "slopes_of_the_formation_energy": {"meV_per_%_of_biaxial_strain": {"(0 0 1), (1 0 0)": {"HSE06": -59, "DD-r²SCAN": -58, "r²SCAN": -59}, "(0 1 0)": {"HSE06": 12, "DD-r²SCAN": 14, "r²SCAN": 14}}, "meV_per_%_of_strain_under_uniaxial_stress": {"[1 1 0], [1 -1 0], [0 1 1], [0 1 -1]": {"HSE06": -30, "DD-r²SCAN": -30, "r²SCAN": -30}, "[1 0 -1]": {"HSE06": -25, "DD-r²SCAN": -25, "r²SCAN": -25}, "[1 0 1]": {"HSE06": 38, "DD-r²SCAN": 39, "r²SCAN": 39}}}}], "agreement_of_the_methods": "Each of the defect's volumes and slopes has 3 methods. Of the 6 that aren't close to zero, they agree on every sign, and their range is a median 3% of the largest size.", "series_in_HSE06": {"hydrostatic_pressure": {"volume_change_%": [-1.5, 0.0, 1.5], "pressure_GPa": [1.16, 0.0, -1.09], "band_gap_eV": [3.356, 3.285, 3.214], "charge_0": {"change_in_formation_energy_meV": [63, 0, -65], "mean_distance_from_Cl_to_its_2_nearest_Zn_Å": [2.357, 2.363, 2.368], "mean_distance_from_H_to_its_2_nearest_Zn_Å": [1.709, 1.714, 1.719]}}, "biaxial_strain_on_(0 0 1)_unless_another_is_named": {"strain_%": [-2.0, -1.0, 0.0, 1.0, 2.0], "stress_GPa": [-1.97, -0.95, 0.0, 0.9, 1.75], "volume_change_per_unit_strain": 0.82, "band_gap_eV": [3.301, 3.295, 3.285, 3.195, 3.109], "charge_0": {"plane": ["(0 1 0)", "(0 1 0)", null, "(0 0 1)", "(0 0 1)"], "change_in_formation_energy_meV": [-37, -15, 0, -59, -117], "mean_distance_from_Cl_to_its_2_nearest_Zn_Å": [2.331, 2.346, 2.363, 2.36, 2.354], "mean_distance_from_H_to_its_2_nearest_Zn_Å": [1.69, 1.701, 1.714, 1.712, 1.712]}}, "uniaxial_stress_along_[1 1 0]_unless_another_is_named": {"strain_%": [-1.0, 0.0, 1.0], "stress_GPa": [-0.96, 0.0, 0.92], "volume_change_per_unit_strain": 0.42, "band_gap_eV": [3.261, 3.285, 3.238], "charge_0": {"direction": ["[1 0 1]", null, "[1 1 0]"], "change_in_formation_energy_meV": [-39, 0, -34], "mean_distance_from_Cl_to_its_2_nearest_Zn_Å": [2.36, 2.363, 2.362], "mean_distance_from_H_to_its_2_nearest_Zn_Å": [1.704, 1.714, 1.712]}}}, "run_times": ["HSE06 relaxation and search for lower states of the perfect supercell, in the DFT code (256 atoms): 72 s on one H200.", "HSE06 relaxation and search for lower states, in the DFT code (257 atoms): 99 s on one H100.", "HSE06 relaxations and searches for lower states under strain of the perfect supercell, in the DFT code, 5 runs (256 atoms): 132 to 258 s each on one H200.", "HSE06 relaxations and searches for lower states under strain, in the DFT code (257 atoms): 642 s on one H100.", "DD-r²SCAN relaxation and search for lower states of the perfect supercell, in the DFT code (256 atoms): 98 s on one H200.", "DD-r²SCAN relaxation and search for lower states, in the DFT code (257 atoms): 118 s on one H100.", "r²SCAN relaxation and search for lower states of the perfect supercell, in the DFT code (256 atoms): 295 s on 32 vCPUs (AMD EPYC).", "r²SCAN relaxation and search for lower states, in the DFT code (257 atoms): 379 s on 32 vCPUs (Intel Xeon)."]}